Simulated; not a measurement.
{"series": "Local modes of C on a site of Si paired with another defect, in silicon", "what_changes": "the partner, with the pair's charge", "about": "These values are gathered from the members' own records, and the series may have further members that aren't given here. A pair of members is compared in the methods that have both. The methods disagree on it if two put it in opposite orders, each by more than any stated margin, and it's otherwise too close to tell if one is within that margin. Signs are counted likewise. A percentage is null where the mean size is within the margin. Agreement between methods doesn't show that they're right.", "quantities": [{"quantity": "the harmonic wavenumber of the highest local vibrational mode of the defect's light atoms and their neighbours, in cm⁻¹", "methods_and_checks": ["Plane-wave PAW DFT in VASP, by finite displacements, in cells of 64 to 224 sites. Each method relaxes the defect itself, on one fixed lattice. A mode counts as local only outside the host's phonon bands, so a defect with none may still vibrate faster than one whose mode lies in a gap between them. Another method's value is for the mode that is highest in r²SCAN, though it may not be that method's own highest. It's r²SCAN's value times their ratio, which may be from a smaller cell or fewer k-points. A small v is a vacancy. For modes of heavier atoms, r²SCAN passed a check against 45 measured lines in semiconductors, with none in an oxide. It found no mode for one. Its harmonic values of the rest were 2.0% off on average and 9% at worst, and its changes between defects in one host were 8% off, with the right sign in 269 of the 270 that were over 3%. HSE06 was about 2% off, and PBEsol and RPBE 3 to 4% too low."], "members": [{"member": "C_Si–v_Si(+1)", "note": "In r²SCAN it lies 38% above the host's phonon bands. The light atom with the largest share is C (80%), which is nearest to Si at 1.91 Å and Si at 1.91 Å.", "r²SCAN": 719.0, "HSE06": 728.0, "PBEsol": 729.0, "RPBE": 716.0}, {"member": "C_Si–v_Si(-1)", "note": "In r²SCAN it lies 51% above the host's phonon bands. The light atom with the largest share is C (81%), which is nearest to Si at 1.86 Å and Si at 1.86 Å.", "r²SCAN": 785.0, "HSE06": 803.0}, {"member": "C_Si–v_Si(-2)", "note": "In r²SCAN it lies 51% above the host's phonon bands. The light atom with the largest share is C (81%), which is nearest to Si at 1.86 Å and Si at 1.86 Å. Its spin is undecided.", "r²SCAN": 784.0, "HSE06": 798.0, "PBEsol": 785.0, "RPBE": 776.0}, {"member": "C_Si–C_i(0)", "note": "In r²SCAN it lies 121% above the host's phonon bands. The light atom with the largest share is C (50%), which is nearest to C at 1.43 Å and Si at 1.90 Å. Its spin is undecided.", "r²SCAN": 1147.0, "HSE06": 1174.0, "PBEsol": 1151.0, "RPBE": 1135.0}, {"member": "C_Si–N_Si(-1)", "note": "In r²SCAN it lies 51% above the host's phonon bands. The light atom with the largest share is C (80%), which is nearest to Si at 1.86 Å and Si at 1.86 Å.", "r²SCAN": 785.0, "HSE06": 799.0, "PBEsol": 786.0, "RPBE": 778.0}, {"member": "C_Si–N_Si(0)", "note": "In r²SCAN it lies 41% above the host's phonon bands. The light atom with the largest share is C (80%), which is nearest to Si at 1.90 Å and Si at 1.90 Å.", "r²SCAN": 733.0, "HSE06": 737.0, "PBEsol": 767.0, "RPBE": 743.0}, {"member": "C_Si–F_i(+1)", "note": "In r²SCAN it lies 30% above the host's phonon bands. The light atom with the largest share is C (80%), which is nearest to Si at 1.93 Å and Si at 2.00 Å.", "r²SCAN": 675.0, "HSE06": 685.0, "PBEsol": 658.0, "RPBE": 661.0}, {"member": "C_Si–F_i(-1)", "note": "In r²SCAN it lies 28% above the host's phonon bands. The light atom with the largest share is C (85%), which is nearest to Si at 1.97 Å and Si at 1.97 Å.", "r²SCAN": 665.0, "HSE06": 677.0, "PBEsol": 655.0, "RPBE": 652.0}, {"member": "Al_Si–C_Si(-1)", "note": "In r²SCAN it lies 22% above the host's phonon bands. The light atom with the largest share is C (81%), which is nearest to Si at 1.97 Å and Si at 1.97 Å.", "r²SCAN": 632.0, "HSE06": 652.0, "PBEsol": 642.0, "RPBE": 633.0}, {"member": "C_Si–S_Si(+1)", "note": "In r²SCAN it lies 40% above the host's phonon bands. The light atom with the largest share is C (80%), which is nearest to Si at 1.91 Å and Si at 1.91 Å.", "r²SCAN": 726.0, "HSE06": 737.0, "PBEsol": 756.0, "RPBE": 741.0}, {"member": "C_Si–S_Si(0)", "note": "In r²SCAN it lies 52% above the host's phonon bands. The light atom with the largest share is C (81%), which is nearest to Si at 1.86 Å and Si at 1.86 Å.", "r²SCAN": 789.0, "HSE06": 804.0, "PBEsol": 785.0, "RPBE": 781.0}, {"member": "C_Si–Cl_i(+1)", "note": "In r²SCAN it lies 29% above the host's phonon bands. The light atom with the largest share is C (79%), which is nearest to Si at 1.93 Å and Si at 2.01 Å.", "r²SCAN": 670.0, "HSE06": 685.0, "PBEsol": 660.0, "RPBE": 658.0}, {"member": "C_Si–Cl_i(-1)", "note": "In r²SCAN it lies 40% above the host's phonon bands. The light atom with the largest share is C (80%), which is nearest to Si at 1.90 Å and Si at 1.90 Å.", "r²SCAN": 725.0, "HSE06": 739.0, "PBEsol": 717.0, "RPBE": 708.0}, {"member": "C_Si–Cr_i(0)", "note": "In r²SCAN it lies 39% above the host's phonon bands. The light atom with the largest share is C (86%), which is nearest to Si at 1.92 Å and Si at 1.95 Å.", "r²SCAN": 724.0, "HSE06": 746.0, "PBEsol": 715.0, "RPBE": 717.0}, {"member": "C_Si–Co_i(0)", "note": "In r²SCAN it lies 23% above the host's phonon bands. The light atom with the largest share is C (82%), which is nearest to Si at 1.98 Å and Si at 1.98 Å.", "r²SCAN": 636.0, "HSE06": 653.0, "PBEsol": 644.0, "RPBE": 634.0}, {"member": "C_Si–Ni_i(0)", "note": "In r²SCAN it lies 18% above the host's phonon bands. The light atom with the largest share is C (82%), which is nearest to Si at 2.00 Å and Si at 2.00 Å.", "r²SCAN": 614.0, "HSE06": 630.0, "PBEsol": 627.0, "RPBE": 618.0}, {"member": "C_Si–Zn_Si(-1)", "note": "In r²SCAN it lies 29% above the host's phonon bands. The light atom with the largest share is C (81%), which is nearest to Si at 1.94 Å and Si at 1.94 Å.", "r²SCAN": 670.0, "HSE06": 690.0, "PBEsol": 668.0, "RPBE": 670.0}, {"member": "C_Si–Zn_Si(-2)", "note": "In r²SCAN it lies 32% above the host's phonon bands. The light atom with the largest share is C (81%), which is nearest to Si at 1.93 Å and Si at 1.93 Å.", "r²SCAN": 683.0, "HSE06": 701.0, "PBEsol": 682.0, "RPBE": 677.0}, {"member": "C_Si–Zn_Si(0)", "note": "In r²SCAN it lies 25% above the host's phonon bands. The light atom with the largest share is C (80%), which is nearest to Si at 1.95 Å and Si at 1.95 Å. Its spin is undecided. A small gap between its levels may soften it.", "r²SCAN": 649.0, "HSE06": 662.0, "PBEsol": 652.0, "RPBE": 647.0}, {"member": "C_Si–Ga_Si(-1)", "note": "In r²SCAN it lies 24% above the host's phonon bands. The light atom with the largest share is C (81%), which is nearest to Si at 1.97 Å and Si at 1.97 Å.", "r²SCAN": 644.0, "HSE06": 664.0, "PBEsol": 649.0, "RPBE": 644.0}, {"member": "As_Si–C_Si(-1)", "note": "In r²SCAN it lies 51% above the host's phonon bands. The light atom with the largest share is C (81%), which is nearest to Si at 1.86 Å and Si at 1.86 Å.", "r²SCAN": 783.0, "HSE06": 796.0, "PBEsol": 773.0, "RPBE": 769.0}, {"member": "C_Si–In_Si(-1)", "note": "In r²SCAN it lies 28% above the host's phonon bands. The light atom with the largest share is C (81%), which is nearest to Si at 1.95 Å and Si at 1.95 Å.", "r²SCAN": 667.0, "HSE06": 684.0, "PBEsol": 667.0, "RPBE": 669.0}, {"member": "C_Si–Sn_Si(0)", "note": "In r²SCAN it lies 22% above the host's phonon bands. The light atom with the largest share is C (81%), which is nearest to Si at 1.98 Å and Si at 1.98 Å.", "r²SCAN": 632.0, "HSE06": 650.0, "PBEsol": 640.0, "RPBE": 633.0}, {"member": "C_Si–Sb_Si(-1)", "note": "In r²SCAN it lies 49% above the host's phonon bands. The light atom with the largest share is C (81%), which is nearest to Si at 1.88 Å and Si at 1.88 Å.", "r²SCAN": 776.0, "HSE06": 793.0, "PBEsol": 747.0, "RPBE": 753.0}, {"member": "C_Si–Sb_Si(0)", "note": "In r²SCAN it lies 31% above the host's phonon bands. The light atom with the largest share is C (80%), which is nearest to Si at 1.94 Å and Si at 1.94 Å.", "r²SCAN": 682.0, "HSE06": 692.0, "RPBE": 657.0}, {"member": "C_Si–Te_Si(+1)", "note": "In r²SCAN it lies 36% above the host's phonon bands. The light atom with the largest share is C (80%), which is nearest to Si at 1.92 Å and Si at 1.92 Å.", "r²SCAN": 708.0, "HSE06": 717.0, "PBEsol": 727.0, "RPBE": 706.0}, {"member": "C_Si–Te_Si(0)", "note": "In r²SCAN it lies 49% above the host's phonon bands. The light atom with the largest share is C (81%), which is nearest to Si at 1.87 Å and Si at 1.87 Å.", "r²SCAN": 775.0, "HSE06": 793.0, "PBEsol": 768.0, "RPBE": 765.0}, {"member": "C_Si–Pt_Si(-1)", "note": "In r²SCAN it lies 29% above the host's phonon bands. The light atom with the largest share is C (79%), which is nearest to Si at 1.93 Å and Si at 1.93 Å.", "r²SCAN": 669.0, "HSE06": 694.0, "PBEsol": 677.0, "RPBE": 671.0}, {"member": "C_Si–Pt_Si(0)", "note": "In r²SCAN it lies 21% above the host's phonon bands. The light atom with the largest share is C (77%), which is nearest to Si at 1.94 Å and Si at 1.96 Å.", "r²SCAN": 629.0, "HSE06": 635.0, "PBEsol": 641.0, "RPBE": 634.0}, {"member": "Au_Si–C_Si(+1)", "note": "In r²SCAN it lies 27% above the host's phonon bands. The light atom with the largest share is C (78%), which is nearest to Si at 1.93 Å and Si at 1.96 Å.", "r²SCAN": 659.0, "HSE06": 665.0, "PBEsol": 664.0, "RPBE": 661.0}, {"member": "Au_Si–C_Si(-1)", "note": "In r²SCAN it lies 32% above the host's phonon bands. The light atom with the largest share is C (79%), which is nearest to Si at 1.92 Å and Si at 1.93 Å.", "r²SCAN": 686.0, "HSE06": 698.0, "PBEsol": 689.0, "RPBE": 683.0}, {"member": "Au_Si–C_Si(0)", "note": "In r²SCAN it lies 28% above the host's phonon bands. The light atom with the largest share is C (79%), which is nearest to Si at 1.94 Å and Si at 1.94 Å.", "r²SCAN": 665.0, "HSE06": 668.0, "PBEsol": 677.0, "RPBE": 669.0}, {"member": "Bi_Si–C_Si(+1)", "note": "In r²SCAN it lies 22% above the host's phonon bands. The light atom with the largest share is C (80%), which is nearest to Si at 1.99 Å and Si at 1.99 Å.", "r²SCAN": 631.0, "HSE06": 657.0, "PBEsol": 642.0, "RPBE": 631.0}, {"member": "Bi_Si–C_Si(-1)", "note": "In r²SCAN it lies 47% above the host's phonon bands. The light atom with the largest share is C (81%), which is nearest to Si at 1.88 Å and Si at 1.88 Å.", "r²SCAN": 762.0, "HSE06": 779.0, "PBEsol": 748.0, "RPBE": 746.0}, {"member": "Bi_Si–C_Si(0)", "note": "In r²SCAN it lies 32% above the host's phonon bands. The light atom with the largest share is C (80%), which is nearest to Si at 1.93 Å and Si at 1.93 Å.", "r²SCAN": 687.0, "HSE06": 704.0, "PBEsol": 684.0, "RPBE": 677.0}], "agreement": {"margin": 10.0, "all methods": {"on_each_member's_sign": {"agree": 35, "disagree": 0}, "on_each_pair's_order": {"agree": 472, "disagree": 11, "too_close_to_tell": 112}}, "HSE06 against r²SCAN": {"on_each_member's_sign": {"agree": 35, "disagree": 0}, "on_each_pair's_order": {"agree": 503, "disagree": 0, "too_close_to_tell": 92}, "mean_difference": 14.9, "mean_absolute_difference_as_percent_of_the_mean_size": 2.1, "mean_absolute_difference_in_changes_between_members_as_percent_of_their_mean_size": 7.7}, "RPBE against r²SCAN": {"on_each_member's_sign": {"agree": 34, "disagree": 0}, "on_each_pair's_order": {"agree": 465, "disagree": 4, "too_close_to_tell": 92}, "mean_difference": -4.94, "mean_absolute_difference_as_percent_of_the_mean_size": 1.1, "mean_absolute_difference_in_changes_between_members_as_percent_of_their_mean_size": 12.0}, "PBEsol against r²SCAN": {"on_each_member's_sign": {"agree": 33, "disagree": 0}, "on_each_pair's_order": {"agree": 435, "disagree": 3, "too_close_to_tell": 90}, "mean_difference": 2.21, "mean_absolute_difference_as_percent_of_the_mean_size": 1.4, "mean_absolute_difference_in_changes_between_members_as_percent_of_their_mean_size": 16.4}}}]}